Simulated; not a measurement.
{"formula": "(BrF4)(AsF6)", "space_group": "P-1", "property": "relaxed structure and formation energy", "method": {"name": "r²SCAN+rVV10", "program": "dft", "known_error": "On crystals of molecules or chains in our tests, it missed measured formation enthalpies by 0.07 eV per atom and volumes by 3% on average; but in 131 F-rich crystals, r²SCAN+rVV10, mostly without a U, made every volume smaller than the measured one, by 6% on average. Its competing phases and elements may have used any of our builds. Put on one zero, their energies agreed within 0.13 meV per atom in nine of ten, but about one magnetic run in fifty ended in another state."}, "notes": ["The hull is built from a list of measured and predicted phases of these elements, in the same method. Most of those were relaxed by a learned potential and then loosely by DFT, which in a few left the potential's cell as it was.", "The cohesive energy is relative to free atoms, and not to free molecules.", "A label such as F1 counts that element's sites, in the structure's order.", "The formation energy is relative to grey As, solid Br₂ and F₂ molecules.", "In a crystal of molecules, the gap in r²SCAN+rVV10 was typically 35 to 45% narrower than by G₀W₀ in our tests."], "caution": "Some of these results are doubtful; see the notes after them.", "structure": {"cell": {"a": 5.871, "b": 7.152, "c": 9.104, "alpha": 79.64, "beta": 70.97, "gamma": 80.44}, "sites": [["As", "2i", 0.0589, 0.2984, 0.2926], ["Br", "2i", 0.3822, 0.0213, 0.7518], ["F", "2i", 0.0361, 0.6913, 0.5105], ["F", "2i", 0.0846, 0.1059, 0.8223], ["F", "2i", 0.1375, 0.2581, 0.1008], ["F", "2i", 0.0823, 0.4797, 0.7479], ["F", "2i", 0.2185, 0.8048, 0.6748], ["F", "2i", 0.1945, 0.0549, 0.3341], ["F", "2i", 0.3344, 0.374, 0.2651], ["F", "2i", 0.3532, 0.901, 0.9441], ["F", "2i", 0.3849, 0.1699, 0.5735], ["F", "2i", 0.4772, 0.2048, 0.803]], "relaxed_in": "r²SCAN+rVV10", "before_relaxation": {"source": "a guess, made by putting other elements into another crystal's structure, and relaxing or resizing it with learned potentials", "space_group": "P-1", "cell": {"a": 5.875, "b": 7.386, "c": 9.868, "alpha": 85.53, "beta": 74.56, "gamma": 79.02}, "sites": [["As", "2i", 0.0379, 0.2626, 0.3049], ["Br", "2i", 0.3794, 0.0512, 0.7527], ["F", "2i", 0.0275, 0.6891, 0.5212], ["F", "2i", 0.0886, 0.1578, 0.8156], ["F", "2i", 0.0981, 0.1813, 0.1379], ["F", "2i", 0.1479, 0.5451, 0.7336], ["F", "2i", 0.2092, 0.8651, 0.647], ["F", "2i", 0.2209, 0.0457, 0.3463], ["F", "2i", 0.2915, 0.3598, 0.2625], ["F", "2i", 0.3538, 0.9332, 0.9186], ["F", "2i", 0.3905, 0.194, 0.5998], ["F", "2i", 0.4846, 0.2146, 0.8206]]}}, "values": {"formation_energy_eV_per_atom": -1.648, "energy_above_hull_meV_per_atom": 2, "cohesive_energy_eV_per_atom": 2.77, "band_gap_eV": 3.9, "gap_is_direct": false, "least_direct_gap_eV": 3.95, "density_g_per_cm3": 3.24, "volume_Å3_per_atom": 14.71, "magnetic_order": "none", "dimensions_of_bonding": 0, "is_polar": false, "nearest_neighbours_Å": {"As–F": 1.7, "Br–F": 1.7}, "neighbours": {"As": "6 F at 1.70 to 1.82 Å [AsF₆ octahedron, angles 86 to 95°]", "Br": "4 F (2 at 1.70 and 2 at 1.77 Å)", "F1, F3, F4, F5, F6 and F7": "1 As at 1.70 to 1.82 Å", "F2, F8, F9 and F10": "1 Br at 1.70 to 1.77 Å"}, "lowest_mixture_of_other_formulas": [{"formula": "(As2F11)(BrF4)", "space_group": "P2_1/c", "share_of_atoms": 0.75, "formation_energy_eV_per_atom": -1.855, "structure_is_by_analogy": true}, {"formula": "BrF5", "space_group": "P-1", "share_of_atoms": 0.25, "formation_energy_eV_per_atom": -1.036, "structure_is_by_analogy": true}], "energy_above_that_mixture_meV_per_atom": 2}, "notes_on_the_results": {"notes": ["DFT reaches this structure both by itself and after a learned potential has taken the relaxation's first steps. No distortion of lower symmetry was looked for, except any that an order of spins or orbitals brings, so the crystal may be unstable against one.", "The crystal's relaxation moved far from the starting structure.", "The strongest bonds, judged by their lengths, form separate AsF₆ and BrF₄ groups, and the shortest contact between those is Br–F at 2.27 Å.", "Another structure of this formula, one built by analogy with a form of NbSbF₁₀, in space group P-1 too, is level with the crystal, and has nearly the same volume.", "No moments survive from a start with parallel spins.", "The band gap is indirect, from the zone-boundary point k = (0, 0.5, 0.5) to the zone-boundary point k = (0.5, 0, 0). The least direct gap lies at the zone-boundary point k = (0.5, 0, 0.5). Here k is in the reciprocal axes of the conventional cell."]}, "run_times": {"relaxation_and_ground_state": ["The learned potential PET-MAD, first guess at the structure, which DFT may not use (24 atoms): 17 s on 4 vCPUs (AMD EPYC).", "r²SCAN+rVV10 single point, 2 runs (24 atoms, spin-polarised): 11 s (32 k-points) and 17 s (30 k-points) on 16 vCPUs (Intel Xeon).", "r²SCAN+rVV10 relaxation, 4 runs (24 atoms): from 17 s (18 k-points, 9 steps) to 32 s (32 k-points, 12 steps) on 16 vCPUs (Intel Xeon), summing to 97 s.", "r²SCAN+rVV10 single point with band energies, 3 runs (24 atoms, 32 k-points): from 13 s (bands at 30 k-points) to 26 s (bands at 130 k-points) on 16 vCPUs (Intel Xeon), summing to 60 s.", "Together these used 50 vCPU-minutes."]}}